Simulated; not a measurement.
{"film": "amorphous In–Zn oxide (In:Zn = 1:1)", "defect": "an oxygen vacancy", "series": "Oxygen vacancies in amorphous In–Zn oxide (In:Zn = 1:1), from site to site", "method": "Plane-wave PAW DFT in our DFT code, at the one k-point (¼, ¼, ¼) and at the film's own fixed lattice. r²SCAN found the structures, with the middle of a smooth cutoff at 330 eV in the searches and then at 540 eV. HSE06, DD-PBE0 and HISS are single points at those structures, at 510 eV. DD-PBE0 has 1/ε∞ = 0.248 of exact exchange, by the film's calculated ε∞, and HISS is a double range-separated hybrid. An even number of electrons was relaxed without spin, and then tested for a lower magnetic state in r²SCAN, but in the hybrids only at saddles with a narrow gap. \"HSE06, relaxed\" is no single point, but has each structure converged again in HSE06. At each charge DFT relaxed starting structures about the site, and for a full shell that stayed there a learned potential proposed more. The lowest form at the site was taken, which needn't be the lowest in the cell. Where hops were searched, it then settled, step by step, into any lower minimum that it reaches with its electrons kept, either over less than 0.2 eV or, if that minimum is no hop away, by a way no higher than its lowest hop. Values are for the settled form unless they say otherwise. A vacancy lies at that O site of the perfect film which is left over when all O are matched to those by the least movement, so it can move while trapped electrons stay on some of the same metals. An ionised one often settles at another site, and its main level then includes that move. Annealing, which wasn't done, would let an ionised one find lower sites and the glass close up further about it, and so raise its levels. A hop moves an O or H by over 1.5 Å to another site, or changes what an H is bonded to. It keeps any trapped electrons at every minimum and saddle on its way, and in r²SCAN has a barrier back of at least 0.15 eV. Its barrier is r²SCAN's highest saddle over the start, with no zero-point energy or correction for images. Where it has several, those within 0.1 eV of that one were tested too, and some lower ones, as where its prefactor is large. Its rate adds the waiting time over any of them that lengthens the wait by a quarter or more in some method. An untested one may still be the slowest. A rate is along that one way, and counts no time in any minimum but the start. A hop's end may fall further. A single hop may be undone, so these aren't the activation energies of diffusion. Climbing-image nudged elastic bands (NEBs) ran towards the likeliest neighbouring minima. A saddle was sought at each hump, and any that converged was relaxed down both sides, until saddles, or NEBs with no hump, joined the two ends, or a few rounds had run. The lowest hops found are given, with each sort of end in turn. Rates are from harmonic transition-state theory with quantum modes and no thermal expansion, times Skodje and Truhlar's tunnelling factor for a parabolic barrier. A prefactor is one saddle's rate divided by exp(−barrier/kT), so it includes the zero-point energy, which the barrier leaves out. Every method's rate has r²SCAN's prefactor, in which any other mode within 15 cm⁻¹ of zero counts as 15. The modes are the whole cell's, at the lower cutoff. Structures and charges are r²SCAN's. In, Ga and Zn count as bonded to O within 2.65, 2.35 and 2.5 Å, and to H within 2.45, 2.2 and 2.25. A bond to O is broken or made if it passes that by 0.15 Å on both sides. Coordinates are in Å from the O, the vacant site, the H or the middle of two H.", "film's_making": "The film is modelled by 7 cubic, periodic and stoichiometric cells of 162 atoms, with no surface and no hydrogen of their own. A learned potential cooled each from a melt, at 10 K/ps from 1,900 to 700 K, at no pressure. 5 more of this film's cells were dropped for beginning to crystallise. r²SCAN relaxed the cells to zero pressure, though a cube keeps a shear stress of about 1 GPa, and aged them: it put a vacancy (neutral, and +2) or a proton at each O, or a hydride beside each metal atom, relaxed, undid that and relaxed again, and kept any form that was over 0.04 eV lower with no O–O or metal–metal bond. A wider search can still find lower ones. A sputtered or ALD film isn't made so, and its structure may differ.", "known_errors": "At 34 sites r²SCAN's search was repeated with twice the effort and another seed. Of their 50 lowest barriers, 37 stayed within 0.05 eV. The rest moved by a median of 24%, and three several-fold, mostly as the defect began in another form. At the full cutoff and with opposite finite differences, 12 hops' r²SCAN prefactors moved by 0.08 of a decade (root mean square; 20%), but the harmonic approximation itself wasn't tested. Converged again in cells eight times as large, in r²SCAN at the lower cutoff, 61 barriers moved by 0.10 eV (root mean square; 12% of their mean), and most where the defect rearranges the film widely. Nine more had saddles whose filled level lay over r²SCAN's conduction edge or within 0.3 eV of it, and at least four of those ionised. Even with their electrons kept at the defect, the nine fell by 25% on average (17% in HSE06 at those structures), and two by over 75%. At the same structures, 31 r²SCAN barriers differed in VASP by 0.05 eV (root mean square; 6%). Against the RPA at the same structures, 36 barriers of defects with H were on average 12% lower in r²SCAN, and 7 to 8% in HSE06 and DD-PBE0, while HISS's scattered by 12%. For 24 of bare vacancies, the root mean square difference was 5% in HSE06 and DD-PBE0, 10% in r²SCAN and 14% in HISS. ", "lab_check": "We found no measured barrier or rate that is known to be this defect's, so these values are unchecked. Models of films' anneals and transistors' drift that were built on like calculations have missed their tests against measurements.", "cell": {"atoms": "In36 Zn36 O90", "side_Å": 12.81, "film's_density_g/cm³": 6.32}, "site": "cell 7, site 131 (In3Zn), an O that was chosen at random, apart from its cell's others", "charges": [{"charge": "+2", "start": {"vacant_O_site_in_the_perfect_film": {"its_metals_(and_how_many_O_each_has)": "Zn at 1.93 Å (4 O), In at 2.11 Å (6 O), In at 2.13 Å (6 O), In at 2.62 Å (6 O)", "Bader_charge_e": -1.31, "electron's_potential_energy_over_the_mean_at_O_eV": -0.17}}, "search": "22 relaxations at neighbouring places, 68 NEBs and 60 saddles", "hops": [{"hop": "the vacancy moves", "saddles_on_the_way": 1, "film's_change": {"furthest_move": "O by 2.13 Å", "move_over_0.5_Å": "10 O, 4 Zn and 3 In", "bonds_broken": "5 In–O and 4 Zn–O", "bonds_made": "7 In–O and 3 Zn–O"}, "saddle": {"its_unstable_mode_moves_most": "O", "moving_O's_metals": "In at 2.02 Å (5 O), In at 2.04 Å (5 O), Zn at 2.25 Å (5 O)", "atoms_within_3.5_Å_of_the_moving_O_xyz": "O 0.00 0.00 0.00; In -1.20 0.34 -1.60; In -0.82 -1.44 1.19; Zn 2.13 -0.02 0.71; O 1.03 -0.88 2.20; O 2.46 0.25 -1.24; O 1.73 1.96 1.03; In 0.33 1.05 2.61; Zn 1.66 -1.45 -1.81; O -0.26 2.31 -1.66; O -2.66 -1.10 0.13; O 0.23 -0.75 -2.92; In 1.78 2.35 -1.05; O -1.72 -0.21 2.72; Zn -1.59 2.89 0.02; O -2.80 1.60 -0.72; O 1.90 -2.80 -0.42", "imaginary_wavenumber_cm⁻¹": 90}, "end": {"metals_about_the_emptied_site": "In2Zn"}, "end_over_the_start_eV": {"r²SCAN": -0.7, "HSE06": -0.63, "DD-PBE0": -0.63, "HISS": -0.65}, "barrier_eV": {"r²SCAN": 0.36, "HSE06": 0.39, "DD-PBE0": 0.39, "HISS": 0.45, "HSE06, relaxed": 0.39}, "barrier's_range_across_methods": {"eV": 0.09, "percent_of_their_mean": 22}, "zero-point_change_eV": -0.03, "rates": {"100 °C": {"prefactor_THz": 11.0, "log10_of_the_rate_per_second": {"r²SCAN": 8.2, "HSE06": 7.8, "DD-PBE0": 7.8, "HISS": 7.0, "HSE06, relaxed": 7.7}, "range_in_decades": 1.2}, "250 °C": {"prefactor_THz": 11.0, "log10_of_the_rate_per_second": {"r²SCAN": 9.6, "HSE06": 9.3, "DD-PBE0": 9.3, "HISS": 8.7, "HSE06, relaxed": 9.2}, "range_in_decades": 0.8}, "400 °C": {"prefactor_THz": 10.0, "log10_of_the_rate_per_second": {"r²SCAN": 10.3, "HSE06": 10.1, "DD-PBE0": 10.1, "HISS": 9.7, "HSE06, relaxed": 10.1}, "range_in_decades": 0.7}}, "notes": ["At the end, relaxing in HSE06 led to another structure, with a move of 0.7 Å, so that has no value."]}, {"hop": "the vacancy moves", "saddles_on_the_way": 3, "at_the_highest": "a rearrangement on the way", "film's_change": {"furthest_move": "O by 2.42 Å", "move_over_0.5_Å": "11 O, 5 Zn and 5 In", "bonds_broken": "7 In–O and 6 Zn–O", "bonds_made": "8 In–O and 4 Zn–O"}, "saddle": {"its_unstable_mode_moves_most": "O", "moving_O's_metals": "In at 2.01 Å (5 O), In at 2.03 Å (5 O), Zn at 2.05 Å (5 O)", "atoms_within_3.5_Å_of_the_moving_O_xyz": "O 0.00 0.00 0.00; In -0.88 1.42 -1.12; In -0.96 -0.57 1.69; Zn 1.51 -0.67 -1.22; O 0.19 -0.08 -2.61; Zn 2.17 0.78 1.26; O 2.47 1.03 -0.67; O 0.90 0.06 2.62; Zn -1.42 -1.00 -2.24; O 1.95 -2.08 0.16; O -2.80 -0.03 0.76; O -0.58 -2.53 2.06; O 0.42 2.80 -1.91; O 1.57 2.72 1.51", "imaginary_wavenumber_cm⁻¹": 85}, "end": {"metals_about_the_emptied_site": "In2Zn2"}, "end_over_the_start_eV": {"r²SCAN": -1.14, "HSE06": -1.12, "DD-PBE0": -1.13, "HISS": -1.28}, "barrier_eV": {"r²SCAN": 0.52, "HSE06": 0.46, "DD-PBE0": 0.46, "HISS": 0.35, "HSE06, relaxed": 0.49}, "barrier's_range_across_methods": {"eV": 0.17, "percent_of_their_mean": 37}, "zero-point_change_eV": 0.03, "rates": {"100 °C": {"prefactor_THz": 0.42, "log10_of_the_rate_per_second": {"r²SCAN": 4.6, "HSE06": 5.4, "DD-PBE0": 5.4, "HISS": 6.8, "HSE06, relaxed": 5.1}, "range_in_decades": 2.3}, "250 °C": {"prefactor_THz": 0.49, "log10_of_the_rate_per_second": {"r²SCAN": 6.7, "HSE06": 7.3, "DD-PBE0": 7.3, "HISS": 8.3, "HSE06, relaxed": 7.0}, "range_in_decades": 1.6}, "400 °C": {"prefactor_THz": 0.53, "log10_of_the_rate_per_second": {"r²SCAN": 7.8, "HSE06": 8.3, "DD-PBE0": 8.3, "HISS": 9.1, "HSE06, relaxed": 8.1}, "range_in_decades": 1.3}}, "notes": ["At the end, relaxing in HSE06 led to another structure, with a move of 0.6 Å, so that has no value."]}, {"hop": "the vacancy moves", "saddles_on_the_way": 6, "at_the_highest": "a rearrangement on the way", "film's_change": {"furthest_move": "O by 2.39 Å", "move_over_0.5_Å": "12 O, 5 Zn and 5 In", "bonds_broken": "9 In–O and 5 Zn–O", "bonds_made": "10 In–O and 4 Zn–O"}, "saddle": {"its_unstable_mode_moves_most": "O", "moving_O's_metals": "Zn at 1.98 Å (4 O), In at 2.15 Å (5 O), In at 2.19 Å (6 O)", "atoms_within_3.5_Å_of_the_moving_O_xyz": "O 0.00 0.00 0.00; Zn 0.60 1.03 -1.58; In -0.42 0.64 2.01; In -1.45 -1.65 0.10; O -0.97 0.34 -2.56; O 1.67 0.32 2.20; In 2.56 -0.84 0.77; O 0.30 -2.62 0.99; O -2.23 -0.49 1.99; In -2.45 1.37 -1.21; O 1.32 2.71 -0.99; O -0.61 -2.71 -1.61; In 0.43 -1.38 -2.95; O -3.11 -0.65 -0.89; O -0.58 2.70 2.01", "imaginary_wavenumber_cm⁻¹": 95}, "end": {"metals_about_the_emptied_site": "In3Zn"}, "end_over_the_start_eV": {"r²SCAN": 0.23, "HSE06": 0.27, "DD-PBE0": 0.27, "HISS": 0.25, "HSE06, relaxed": 0.3}, "barrier_eV": {"r²SCAN": 0.55, "HSE06": 0.7, "DD-PBE0": 0.69, "HISS": 0.83, "HSE06, relaxed": 0.72}, "barrier's_range_across_methods": {"eV": 0.28, "percent_of_their_mean": 39}, "zero-point_change_eV": -0.08, "other_saddles_that_slow_it": [{"over_r²SCAN's_highest_eV": {"r²SCAN": -0.03, "HSE06": -0.24, "DD-PBE0": -0.23, "HISS": -0.48}, "imaginary_wavenumber_cm⁻¹": 85, "zero-point_change_eV": 0.03, "prefactor_THz": {"100 °C": 0.42, "250 °C": 0.49, "400 °C": 0.53}}, {"over_r²SCAN's_highest_eV": {"r²SCAN": -0.12, "HSE06": -0.15, "DD-PBE0": -0.15, "HISS": -0.24}, "imaginary_wavenumber_cm⁻¹": 25, "zero-point_change_eV": -0.03, "prefactor_THz": {"100 °C": 7.8, "250 °C": 7.1, "400 °C": 6.8}}], "rates": {"100 °C": {"prefactor_THz": 45.0, "log10_of_the_rate_per_second": {"r²SCAN": 4.6, "HSE06": 4.2, "DD-PBE0": 4.2, "HISS": 2.5, "HSE06, relaxed": 3.8}, "range_in_decades": 2.1}, "250 °C": {"prefactor_THz": 33.0, "log10_of_the_rate_per_second": {"r²SCAN": 6.7, "HSE06": 6.6, "DD-PBE0": 6.6, "HISS": 5.5, "HSE06, relaxed": 6.4}, "range_in_decades": 1.1}, "400 °C": {"prefactor_THz": 29.0, "log10_of_the_rate_per_second": {"r²SCAN": 7.8, "HSE06": 7.9, "DD-PBE0": 7.9, "HISS": 7.2, "HSE06, relaxed": 7.7}, "range_in_decades": 0.7}}, "notes": ["Its rates count the other saddles given too, while the barrier and the prefactor beside them are those of r²SCAN's highest alone. A height over it is from single points at both saddles, as the search left them, with spin tested only at a narrow gap. Relaxed HSE06 takes HSE06's."]}]}, {"charge": "0", "start": {"vacant_O_site_in_the_perfect_film": {"its_metals_(and_how_many_O_each_has)": "Zn at 1.93 Å (4 O), In at 2.11 Å (6 O), In at 2.13 Å (6 O), In at 2.62 Å (6 O)", "Bader_charge_e": -1.31, "electron's_potential_energy_over_the_mean_at_O_eV": -0.17}, "trapped_electrons": {"of_the_highest_filled_level": "Zn with 3 O has 17% (and gains 0.52 e), In with 5 O has 11% (and gains 0.40 e), In with 5 O has 7% (and gains 0.28 e)", "closest_of_those_metals": "Zn–In at 2.64 Å, against 2.89 in the perfect film"}}, "search": "14 relaxations at neighbouring places, 14 NEBs and 14 saddles", "ionising": "It can give electrons to the conduction band. In r²SCAN the lowest such way found has its top 0.64 eV over the start. That is only an upper bound, and has no rate, since the band lies well over its true edge at this k-point.", "hops": "None with a converged saddle and its electrons trapped all the way was found within about 3.5 eV, which doesn't show that there is none."}], "note_on_the_runs": "A run of rough relaxations has up to four, with the time of all and the steps of the longest.", "run_times": ["rough r²SCAN relaxations of a search, in our DFT code, 12 runs (161 atoms): 87 to 482 s each on 8 vCPUs (AMD EPYC).", "rough r²SCAN bands, with their saddles and descents, in our DFT code, 82 runs (161 atoms): 95 to 1,525 s each on 8 vCPUs (AMD EPYC).", "r²SCAN saddle search and single point, in our DFT code, 4 runs (161 atoms): 246 to 329 s each on 8 vCPUs (AMD EPYC).", "single points in HSE06, DD-PBE0, HISS, with the search for lower states, in our DFT code, 6 runs (161 atoms): 35 to 43 s each on one H200.", "HSE06 saddle search and single point, in our DFT code, 3 runs (161 atoms): 26 to 34 s each on one H200.", "r²SCAN relaxation and single point, in our DFT code, 3 runs (161 atoms): 229 to 235 s each on 8 vCPUs (AMD EPYC).", "HSE06 relaxation and single point, in our DFT code, 3 runs (161 atoms): 20 to 21 s each on one H200.", "the whole cell's rough r²SCAN force constants, by finite differences, in our DFT code, 4 runs (161 atoms): 143 to 147 s each on one H200.", "the whole cell's rough r²SCAN force constants, by finite differences, in our DFT code, 3 runs (161 atoms): 158 to 209 s each on one H100.", "single points in r²SCAN, HSE06, DD-PBE0, HISS, with the search for lower states, in our DFT code, 5 runs (161 atoms): 40 to 57 s each on one H100."]}